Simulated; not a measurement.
{"material": "Fm-3m Cs₂PbCl₆(110) on R3m GeTe(11-20)", "family": "junctions of semiconductors and insulators", "design": {"substrate": "GeTe", "film": "Cs2PbCl6", "fit": 1}, "method": "One abrupt interface between two stoichiometric slabs in vacuum, at 0 K, with the film strained to the substrate. Indices are on the axes of each space group's standard setting. Each crystal was relaxed beforehand in r²SCAN+rVV10 in VASP. The learned potential PET-MAD ranked its faces and endings, and with D3 chose the arrangement, and but for magnetic metals and some other magnets set the film's thinning and inner displacements and each slab's far face, which DFT holds as they are. r²SCAN+rVV10 in our DFT code (PAW, 480 eV, dipole correction) relaxed up to 6 Å on each side of the interface, and the same atoms of each slab alone, for up to three pairs of endings. The values are those of the pair with the highest work of separation less the cost of its two cuts, which is the potential's less what the bare slabs gain in DFT. Band edges are those of the unstrained bulk crystals in HSE06, plus any spin–orbit shift, lined up by the atoms' potentials in each slab's middle, and followed to the interface along any field there. The spin–orbit shifts of GeTe and Cs₂PbCl₆ are HSE06's own, on that build. They're how far the whole zone's edges move, against the mean potential, when the coupling is turned on.", "check_against_measurements": {"summary": "The valence offsets were compared with published measurements on 103 pairs, whatever face was measured, and the conduction offsets on 40, many of them derived from measured gaps. They were 0.91 and 0.93 eV off (root mean square). Half of the valence offsets were within 0.38 eV, but 19 missed by over 1 eV, and the worst by 3.9 eV. Sorted afterwards, those with a face that is said to be made neutral by a partly filled plane, or with a warning of a field, did no better than predicting no change, and those with a gap of over 6 eV were about 1.2 eV off. The work and the dipole are unchecked. About a fifth of the library was added after this comparison: most of its magnets, ordered alloys and semimetals, every crystal of over 24 atoms, and those with Pr, Nd or a noble gas.", "properties": {"valence offset": {"bar": "missed, with a mean error in a change of 0.92 eV, against a bar of 0.35 and 1.76 for predicting no change", "least_change_taken_as_resolved": "0.95 eV"}, "conduction offset": {"bar": "missed, with a mean error in a change of 0.70 eV, against a bar of 0.35 and 1.42 for predicting no change", "least_change_taken_as_resolved": "0.95 eV"}}}, "known_limit": "Our DFT code often warns that a k-mesh, which is shifted off Γ, lacks the crystal's symmetry. For 107 bulk crystals with that warning, the HSE06 gaps were within 0.1 eV of VASP's. Its effect on the slabs is untested.", "warnings": ["Nothing tests how far the two crystals would react in time, or whether this interface could be grown. Other faces, endings or oxygen contents can give very different values."], "caution": "Some of these results are doubtful; see the notes after them.", "substrate": {"formula": "GeTe", "space_group": "R3m", "lattice_lengths_A": [4.177, 4.177, 10.751], "face": "(11-20)", "cells_in_the_ending": 1, "outer_planes_before_relaxing": "GeTe, GeTe at 2.1 Å", "on_the_relaxed_bare_face": "each element's outermost atom lies at a depth of 0.0 Å for Te and 0.2 Å for Ge", "hse06_gap_eV": 0.6, "r2scan_rvv10_gap_without_spin_orbit_coupling_eV": 0.55, "spin_orbit_coupling_included": true, "bare_ionisation_energy_eV": 4.65, "bare_electron_affinity_eV": 4.05}, "film": {"formula": "Cs2PbCl6", "space_group": "Fm-3m", "lattice_lengths_A": [10.377, 10.377, 10.377], "face": "(110)", "cells_in_the_ending": 1, "outer_planes_before_relaxing": "Cl₂, Cs₂PbCl₂ at 1.8 Å (the cut goes through a plane of Cl₄, and leaves it partly filled, with Cl₂)", "on_the_relaxed_bare_face": "each element's outermost atom lies at a depth of 0.0 Å for Cl, 1.7 Å for Pb and 1.9 Å for Cs", "note": "The lattice lengths are the unstrained crystal's, and the bare levels the strained film's.", "hse06_gap_eV": 2.43, "r2scan_rvv10_gap_without_spin_orbit_coupling_eV": 1.59, "spin_orbit_coupling_included": true, "bare_ionisation_energy_eV": 8.29, "bare_electron_affinity_eV": 5.86}, "fit": "1 cell of Cs₂PbCl₆(110) on 3 of GeTe(11-20), with [1-10] along [1-102], in 77.8 Å² and 111 atoms; the film is strained by +3.6% and −1.4% in the plane and −0.1% along its normal", "values": {"valence_offset_eV": -2.87, "conduction_offset_eV": -1.03, "work_of_separation_J_per_m2": 0.68, "shortest_distance_across_A": 2.31, "interface_dipole_eV": 0.77, "alignment": "a broken gap (type III), with the lower conduction edge in Cs₂PbCl₆ and the higher valence edge in GeTe"}, "standard_errors": {"valence_offset_eV": 0.2, "conduction_offset_eV": 0.2, "interface_dipole_eV": 0.2}, "definitions": {"valence_offset_eV": "The film's valence edge less the substrate's.", "conduction_offset_eV": "The film's conduction edge less the substrate's.", "work_of_separation_J_per_m2": "The energy to part the interface into two relaxed slabs, with the film still strained.", "shortest_distance_across_A": "The shortest distance between an atom of the substrate and one of the film.", "interface_dipole_eV": "How far joining raises the film's levels against the substrate's, from where a common vacuum level puts them.", "standard_errors": "Rough allowances for tied endings, a field in a slab, charge in r²SCAN's bands or a semimetal's gap on the k-mesh. They aren't statistical, and leave out the method's own error."}, "search": ["the learned potential PET-MAD, with D3's dispersion, relaxed 32 placings, and has a work of separation of 0.55 J/m² for this one", "GeTe ends, before relaxing and in one cell of its face, in GeTe, GeTe at 2.1 Å", "Cs₂PbCl₆ ends, before relaxing and in one cell of its face, in Cl₂, Cs₂PbCl₂ at 1.8 Å (the cut goes through a plane of Cl₄, and leaves it partly filled, with Cl₂)"], "other_endings": [], "bonding": "shortest distance across 2.31 Å (Cl–Ge, the film's atom first); contacts within 1.17 times their covalent radii and 0.7 Å of both atoms' shortest: Cl–Ge 3.9 per nm² at 2.31–2.38 Å, Cs–Te 1.3 per nm² at 4.09 Å", "structure": {"cell_A": [[4.6, 6.002, 0.0], [-8.358, 6.002, 0.0], [0.0, 0.0, 56.0]], "symbols": "Ge Te Ge Te Ge Te Ge Te Ge Te Ge Te Ge Te Ge Te Ge Te Ge Te Ge Te Ge Te Ge Te Ge Te Ge Te Ge Te Ge Te Ge Te Ge Te Ge Te Ge Te Ge Te Ge Te Ge Te Ge Te Ge Te Ge Te Ge Te Ge Te Ge Te Ge Te Ge Te Ge Te Cl Cl Cs Cs Pb Cl Cl Cl Cl Cl Cl Cs Cs Pb Cl Cl Cl Cl Cl Cl Cs Cs Pb Cl Cl Cl Cl Cl Cl Cs Cs Pb Cl Cl Cl Cl Cl Cl Cs Cs Pb Cl Cl Cl Cl", "substrate_atoms": 66, "positions_from_the_learned_potential_A": [[-4.34, 6.07, 7.54], [0.07, 8.76, 7.27], [-1.96, 8.94, 9.15], [-6.56, 5.78, 9.35], [-4.13, 6.08, 11.62], [0.1, 8.8, 11.54], [-1.76, 8.99, 13.6], [-6.51, 5.79, 13.6], [-4.06, 5.99, 15.69], [0.11, 8.8, 15.69], [-1.76, 8.99, 17.78], [-6.51, 5.79, 17.78], [-4.06, 5.99, 19.87], [0.11, 8.8, 19.87], [-1.76, 8.99, 21.96], [-6.51, 5.79, 21.96], [-4.1, 6.1, 23.99], [0.07, 8.79, 24.07], [-1.6, 9.12, 26.26], [-6.46, 5.87, 26.15], [-3.95, 6.13, 28.38], [0.19, 8.86, 28.24], [4.3, 6.07, 7.54], [-4.25, 8.76, 7.27], [2.08, 2.94, 9.15], [2.08, 5.78, 9.35], [-0.09, 0.08, 11.62], [-4.22, 8.8, 11.54], [2.28, 2.99, 13.6], [2.13, 5.79, 13.6], [4.58, 5.99, 15.69], [-4.21, 8.8, 15.69], [2.28, 2.99, 17.78], [2.13, 5.79, 17.78], [4.58, 5.99, 19.87], [-4.21, 8.8, 19.87], [2.28, 2.99, 21.96], [2.13, 5.79, 21.96], [-0.02, 0.05, 24.06], [-4.22, 8.83, 24.0], [2.08, 3.0, 26.25], [2.07, 5.82, 26.13], [-0.02, 0.06, 28.17], [-3.94, 8.94, 27.91], [-0.02, 6.07, 7.54], [-0.21, 2.76, 7.27], [-2.24, 2.94, 9.15], [-2.24, 5.78, 9.35], [0.19, 6.08, 11.62], [-0.18, 2.79, 11.54], [-2.04, 2.99, 13.6], [-2.19, 5.79, 13.6], [0.26, 5.99, 15.69], [-0.17, 2.79, 15.69], [-2.04, 2.99, 17.78], [-2.19, 5.79, 17.78], [0.26, 5.99, 19.87], [-0.17, 2.79, 19.87], [-2.04, 2.99, 21.96], [-2.19, 5.79, 21.96], [0.23, 5.97, 24.03], [-0.13, 2.82, 24.02], [-2.07, 2.93, 26.4], [-2.1, 5.81, 26.3], [0.09, 6.06, 28.08], [-0.13, 2.81, 28.29], [-6.73, 6.0, 48.72], [-4.47, 8.98, 48.73], [-1.36, 9.04, 46.89], [3.13, 5.94, 46.88], [-5.6, 7.49, 47.04], [0.73, 3.02, 46.96], [-3.58, 5.97, 46.97], [-4.52, 8.91, 45.18], [-6.67, 6.08, 45.18], [-0.19, 6.06, 45.14], [-2.66, 2.93, 45.14], [0.65, 3.0, 43.31], [-3.49, 5.99, 43.31], [0.88, 7.49, 43.31], [-1.17, 8.98, 43.31], [2.93, 6.01, 43.31], [-2.62, 2.93, 41.52], [-0.22, 6.05, 41.52], [-6.7, 6.05, 41.44], [-4.5, 8.94, 41.44], [-1.23, 9.0, 39.65], [2.99, 5.99, 39.65], [-5.6, 7.49, 39.65], [0.71, 2.98, 39.65], [-3.55, 6.01, 39.65], [-4.5, 8.93, 37.85], [-6.7, 6.05, 37.85], [-0.22, 6.05, 37.77], [-2.62, 2.94, 37.77], [0.7, 2.96, 35.96], [-3.5, 6.01, 36.08], [0.86, 7.51, 35.99], [-1.19, 9.0, 35.98], [2.92, 6.01, 35.95], [-2.71, 2.99, 34.11], [-0.21, 6.07, 34.11], [-6.54, 5.87, 34.04], [-4.28, 8.94, 33.96], [-1.22, 8.94, 32.4], [3.18, 6.01, 32.54], [-5.52, 7.43, 32.19], [0.69, 2.9, 32.32], [-2.46, 6.18, 30.16], [-5.43, 9.53, 29.87], [-6.96, 5.66, 30.0]], "relaxed_positions_A": [[-4.34, 6.07, 7.54], [0.07, 8.76, 7.27], [-1.96, 8.94, 9.15], [-6.56, 5.78, 9.35], [-4.13, 6.08, 11.62], [0.1, 8.8, 11.54], [-1.76, 8.99, 13.6], [-6.51, 5.79, 13.6], [-4.06, 5.99, 15.69], [0.11, 8.8, 15.69], [-1.76, 8.99, 17.78], [-6.51, 5.79, 17.78], [-4.06, 5.99, 19.87], [0.11, 8.8, 19.87], [-1.76, 8.99, 21.96], [-6.51, 5.79, 21.96], [-4.08, 6.02, 24.07], [0.11, 8.8, 24.0], [-1.85, 8.94, 26.34], [-6.5, 5.8, 26.1], [-4.0, 6.08, 28.24], [0.14, 8.84, 28.2], [4.3, 6.07, 7.54], [-4.25, 8.76, 7.27], [2.08, 2.94, 9.15], [2.08, 5.78, 9.35], [-0.09, 0.08, 11.62], [-4.22, 8.8, 11.54], [2.28, 2.99, 13.6], [2.13, 5.79, 13.6], [4.58, 5.99, 15.69], [-4.21, 8.8, 15.69], [2.28, 2.99, 17.78], [2.13, 5.79, 17.78], [4.58, 5.99, 19.87], [-4.21, 8.8, 19.87], [2.28, 2.99, 21.96], [2.13, 5.79, 21.96], [-0.03, 0.01, 24.06], [-4.21, 8.8, 23.99], [2.12, 2.93, 26.35], [2.11, 5.8, 26.06], [-0.08, 0.02, 28.11], [-4.22, 8.87, 28.2], [-0.02, 6.07, 7.54], [-0.21, 2.76, 7.27], [-2.24, 2.94, 9.15], [-2.24, 5.78, 9.35], [0.19, 6.08, 11.62], [-0.18, 2.79, 11.54], [-2.04, 2.99, 13.6], [-2.19, 5.79, 13.6], [0.26, 5.99, 15.69], [-0.17, 2.79, 15.69], [-2.04, 2.99, 17.78], [-2.19, 5.79, 17.78], [0.26, 5.99, 19.87], [-0.17, 2.79, 19.87], [-2.04, 2.99, 21.96], [-2.19, 5.79, 21.96], [0.23, 6.02, 24.03], [-0.16, 2.79, 23.99], [-2.13, 2.93, 26.35], [-2.2, 5.81, 26.12], [0.27, 6.05, 28.14], [-0.16, 2.83, 28.24], [-6.66, 6.11, 48.6], [-4.41, 9.09, 48.6], [-1.3, 9.15, 46.77], [3.2, 6.05, 46.76], [-5.53, 7.6, 46.92], [0.79, 3.12, 46.84], [-3.51, 6.07, 46.84], [-4.45, 9.01, 45.05], [-6.61, 6.18, 45.05], [-0.12, 6.17, 45.01], [-2.59, 3.03, 45.01], [0.72, 3.1, 43.19], [-3.42, 6.1, 43.19], [0.95, 7.6, 43.19], [-1.1, 9.09, 43.19], [2.99, 6.12, 43.19], [-2.55, 3.04, 41.39], [-0.15, 6.16, 41.39], [-6.63, 6.16, 41.32], [-4.43, 9.05, 41.32], [-1.16, 9.11, 39.52], [3.05, 6.1, 39.52], [-5.53, 7.6, 39.52], [0.78, 3.09, 39.52], [-3.49, 6.12, 39.52], [-4.43, 9.04, 37.73], [-6.63, 6.16, 37.73], [-0.15, 6.16, 37.65], [-2.56, 3.04, 37.65], [0.82, 3.05, 35.79], [-3.4, 6.13, 35.89], [0.94, 7.61, 35.87], [-1.1, 9.11, 35.82], [3.0, 6.08, 35.96], [-2.55, 3.07, 34.05], [-0.07, 6.13, 34.03], [-6.12, 5.99, 33.6], [-4.07, 8.99, 33.7], [-0.99, 8.93, 32.13], [3.48, 6.16, 32.65], [-5.42, 7.76, 31.76], [0.8, 3.12, 32.22], [-2.53, 6.04, 30.05], [-6.5, 11.91, 29.81], [-7.03, 5.69, 30.0]], "largest_force_eV_per_A": 0.036}, "notes_on_the_results": {"warnings": ["Cs₂PbCl₆'s bare levels, and so the dipole, are those of its partly filled plane, and may be far from a real surface's. So may the line-up, where the crystals hardly bond.", "In r²SCAN's narrower gaps the two crystals' bands overlap, so charge that passes between them may make the offsets too small.", "The joined cell has rearranged, moving an atom of Cl in Cs₂PbCl₆ by 3.6 Å, and another search could end elsewhere.", "The crystals have begun to react or mix, and the values include that. These atoms have lost at least half of their shortest bonds to their own crystal, and are bonded to the other: 2 Cl of Cs₂PbCl₆ (from Pb to Ge).", "The comparison with measurements had no search of the whole zone, and took every spin–orbit shift from r²SCAN, so it doesn't test how the edges of GeTe and Cs₂PbCl₆ are found here."]}, "run_times": ["structure search with the learned potential PET-MAD and D3 (111 atoms): 229 s on 16 vCPUs (AMD EPYC).", "r²SCAN+rVV10 potentials and edges of a bulk crystal in our DFT code, 2 runs (2 to 9 atoms): 6 to 11 s each on 16 vCPUs (AMD EPYC).", "HSE06 band edges of a bulk crystal in our DFT code, 2 runs (2 to 9 atoms): 11 to 17 s each on 16 vCPUs (AMD EPYC, Intel Xeon).", "r²SCAN+rVV10 relaxation of a slab in our DFT code, 3 runs (45 to 111 atoms): 51 to 969 s each on 16 vCPUs (Intel Xeon).", "r²SCAN+rVV10 single point of a slab in our DFT code, 3 runs (45 to 111 atoms): 58 to 252 s each on 16 vCPUs (Intel Xeon).", "HSE06 band edges of GeTe, at listed points and over the zone, in our DFT code (2 atoms): 11 s on 16 vCPUs (AMD EPYC).", "HSE06 band edges of GeTe over the zone, without and with spin–orbit coupling, each started from r²SCAN, in our DFT code (2 atoms): 110 s on 16 vCPUs (Intel Xeon).", "HSE06 band edges of Cs₂PbCl₆, at listed points and over the zone, in our DFT code (9 atoms): 24 s on 16 vCPUs (Intel Xeon).", "HSE06 band edges of Cs₂PbCl₆ over the zone, without and with spin–orbit coupling, each started from r²SCAN, in our DFT code (9 atoms): 201 s on 16 vCPUs (Intel Xeon)."]}